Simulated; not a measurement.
{"material": "P-62m CaAgAs(10-10) on P6₃mc CdS(0001)A", "family": "junctions of semiconductors and insulators", "design": {"substrate": "CdS", "film": "CaAgAs", "fit": 1}, "method": "One abrupt interface between two stoichiometric slabs in vacuum, at 0 K, with the film strained to the substrate. Indices are on the axes of each space group's standard setting. Each crystal was relaxed beforehand in r²SCAN+rVV10 in VASP. The learned potential PET-MAD ranked its faces and endings, and with D3 chose the arrangement, and but for magnetic metals and some other magnets set the film's thinning and inner displacements and each slab's far face, which DFT holds as they are. r²SCAN+rVV10 in our DFT code (PAW, 480 eV, dipole correction) relaxed up to 6 Å on each side of the interface, and the same atoms of each slab alone, for up to three pairs of endings. The values are those of the pair whose joined cell has the lowest energy in that DFT, once their unlike far faces are allowed for. The joined cells have the same atoms, and what one far face costs more than another is taken from single points of the same method, on slabs as wide as one repeat of the ending, which have those far faces, as the potential relaxed them, under the same top. Band edges are those of the unstrained bulk crystals in HSE06, plus any spin–orbit shift, lined up by the atoms' potentials in each slab's middle, and followed to the interface along any field there. The spin–orbit shifts of CaAgAs are HSE06's own, on that build. They're how far the whole zone's edges move, against the mean potential, when the coupling is turned on. The spin–orbit shifts of CdS are from r²SCAN in VASP.", "check_against_measurements": {"summary": "The valence offsets were compared with published measurements on 103 pairs, whatever face was measured, and the conduction offsets on 40, many of them derived from measured gaps. They were 0.91 and 0.93 eV off (root mean square). Half of the valence offsets were within 0.38 eV, but 19 missed by over 1 eV, and the worst by 3.9 eV. Sorted afterwards, those with a face that is said to be made neutral by a partly filled plane, or with a warning of a field, did no better than predicting no change, and those with a gap of over 6 eV were about 1.2 eV off. The work and the dipole are unchecked. About a fifth of the library was added after this comparison: most of its magnets, ordered alloys and semimetals, every crystal of over 24 atoms, and those with Pr, Nd or a noble gas.", "properties": {"valence offset": {"bar": "missed, with a mean error in a change of 0.92 eV, against a bar of 0.35 and 1.76 for predicting no change", "least_change_taken_as_resolved": "0.95 eV"}, "conduction offset": {"bar": "missed, with a mean error in a change of 0.70 eV, against a bar of 0.35 and 1.42 for predicting no change", "least_change_taken_as_resolved": "0.95 eV"}}}, "warnings": ["Nothing tests how far the two crystals would react in time, or whether this interface could be grown. Other faces, endings or oxygen contents can give very different values."], "caution": "Some of these results are doubtful; see the notes after them.", "substrate": {"formula": "CdS", "space_group": "P6_3mc", "lattice_lengths_A": [4.149, 4.149, 6.761], "face": "(0001)A", "cells_in_the_ending": 4, "outer_planes_before_relaxing": "Cd₃, S₄ at 0.8 Å", "on_the_relaxed_bare_face": "each element's outermost atom lies at a depth of 0.0 Å for Cd and 0.1 Å for S", "hse06_gap_eV": 2.19, "r2scan_rvv10_gap_without_spin_orbit_coupling_eV": 1.59, "spin_orbit_coupling_included": true, "bare_ionisation_energy_eV": 6.08, "bare_electron_affinity_eV": 3.89}, "film": {"formula": "CaAgAs", "space_group": "P-62m", "lattice_lengths_A": [7.18, 7.18, 4.264], "face": "(10-10)", "cells_in_the_ending": 1, "outer_planes_before_relaxing": "Ca, As at 0.5 Å, Ag at 1.0 Å, CaAgAs at 2.6 Å", "on_the_relaxed_bare_face": "each element's outermost atom lies at a depth of 0.0 Å for Ca, 0.4 Å for As and 1.1 Å for Ag", "note": "The lattice lengths are the unstrained crystal's, and the bare levels the strained film's.", "hse06_gap_eV": 0.06, "r2scan_rvv10_gap_without_spin_orbit_coupling_eV": 0.1, "spin_orbit_coupling_included": true, "bare_ionisation_energy_eV": 2.65, "bare_electron_affinity_eV": 2.59}, "fit": "2 cells of CaAgAs(10-10) on 4 of CdS(0001)A, in 59.6 Å² and 128 atoms; the film is strained by +0.1% and −2.7% in the plane and +1.2% along its normal", "values": {"valence_offset_eV": 2.14, "conduction_offset_eV": 0.01, "work_of_separation_J_per_m2": 1.3, "shortest_distance_across_A": 2.79, "interface_dipole_eV": -1.3, "alignment": "between types I and II, as the two conduction edges are nearly level"}, "standard_errors": {"valence_offset_eV": 0.2, "conduction_offset_eV": 0.2, "interface_dipole_eV": 0.2}, "definitions": {"valence_offset_eV": "The film's valence edge less the substrate's.", "conduction_offset_eV": "The film's conduction edge less the substrate's.", "work_of_separation_J_per_m2": "The energy to part the interface into two relaxed slabs, with the film still strained.", "shortest_distance_across_A": "The shortest distance between an atom of the substrate and one of the film.", "interface_dipole_eV": "How far joining raises the film's levels against the substrate's, from where a common vacuum level puts them.", "standard_errors": "Rough allowances for tied endings, a field in a slab, charge in r²SCAN's bands or a semimetal's gap on the k-mesh. They aren't statistical, and leave out the method's own error."}, "search": ["the learned potential PET-MAD, with D3's dispersion, relaxed 96 placings of 6 pairs of endings, and has a work of separation of 1.34 J/m² for this one", "CdS(0001)A is made neutral by a partly filled outer plane, and ends, before relaxing and in 4 cells of its face, in Cd₃, S₄ at 0.8 Å", "CaAgAs ends, before relaxing and in one cell of its face, in Ca, As at 0.5 Å, Ag at 1.0 Å, CaAgAs at 2.6 Å"], "other_endings": null, "bonding": "shortest distance across 2.79 Å (Ca–S, the film's atom first); contacts within 1.17 times their covalent radii and 0.7 Å of both atoms' shortest: Ca–S 10.1 per nm² at 2.79–3.00 Å, Ag–S 3.4 per nm² at 2.81–2.88 Å, As–Cd 8.4 per nm² at 2.89–2.97 Å, Ag–Cd 6.7 per nm² at 3.00–3.03 Å, Ca–Cd 6.7 per nm² at 3.25–3.51 Å", "structure": {"cell_A": [[8.298, 0.0, 0.0], [-4.149, 7.187, 0.0], [0.0, 0.0, 60.48]], "symbols": "Cd S S S S Cd Cd Cd Cd S S S S Cd Cd Cd Cd S S S S Cd Cd Cd Cd S S S S Cd Cd Cd Cd S S S S Cd Cd Cd Cd S S S S Cd Cd Cd Cd S S S S Cd Cd Cd Ca As Ag Ca Ag As Ag As Ca Ca As Ag Ca Ag As Ag As Ca Ca As Ag Ca Ag As Ag As Ca Ca As Ag Ca Ag As Ag As Ca Ca As Ag Ca Ag As Ag As Ca Ca As Ag Ca Ag As Ag As Ca Ca As Ag Ca Ag As Ag As Ca Ca As Ag Ca Ag As Ag As Ca", "substrate_atoms": 56, "positions_from_the_learned_potential_A": [[-0.06, 2.4, 6.52], [6.32, 1.29, 7.81], [4.14, 4.8, 7.45], [1.91, 1.29, 7.82], [-0.01, 4.65, 7.82], [2.19, 5.94, 8.47], [4.1, 2.54, 8.47], [-2.22, 5.96, 8.49], [-0.03, 2.43, 9.22], [2.07, 5.99, 11.09], [4.15, 2.39, 11.08], [-2.07, 5.99, 11.09], [0.0, 2.39, 11.59], [6.22, 1.2, 12.01], [4.15, 4.79, 12.01], [2.07, 1.2, 12.01], [-0.0, 4.79, 12.01], [6.22, 1.2, 14.55], [4.15, 4.79, 14.55], [2.07, 1.2, 14.55], [-0.0, 4.79, 14.55], [2.07, 5.99, 15.39], [4.15, 2.4, 15.39], [-2.07, 5.99, 15.39], [-0.0, 2.4, 15.39], [2.07, 5.99, 17.93], [4.15, 2.4, 17.93], [-2.07, 5.99, 17.93], [-0.0, 2.4, 17.93], [6.22, 1.2, 18.77], [4.15, 4.79, 18.77], [2.07, 1.2, 18.77], [-0.0, 4.79, 18.77], [6.22, 1.2, 21.31], [4.15, 4.79, 21.31], [2.07, 1.2, 21.31], [-0.0, 4.79, 21.31], [2.07, 5.99, 22.15], [4.15, 2.4, 22.15], [-2.07, 5.99, 22.15], [-0.0, 2.4, 22.15], [2.22, 5.91, 24.63], [4.05, 2.47, 24.75], [-2.2, 6.02, 24.75], [0.07, 2.35, 24.72], [6.14, 1.16, 25.11], [4.15, 4.78, 25.9], [2.15, 1.15, 25.78], [-0.01, 4.88, 25.11], [6.25, 0.85, 27.62], [4.29, 4.7, 28.5], [1.92, 1.27, 28.42], [0.31, 4.95, 27.62], [4.8, 2.03, 29.32], [-1.42, 5.62, 29.32], [-0.39, 2.62, 27.67], [-1.58, 5.72, 53.96], [2.0, 1.25, 53.56], [-0.18, 2.52, 52.86], [2.46, 3.39, 51.5], [5.56, 4.0, 51.44], [-0.15, 4.89, 51.52], [-0.41, 2.65, 49.88], [3.99, 4.9, 49.36], [-1.44, 5.64, 48.9], [1.67, 3.85, 47.8], [-1.2, 3.1, 47.3], [4.77, 4.46, 46.79], [-0.69, 5.19, 45.2], [0.37, 2.17, 45.2], [2.96, 3.1, 45.2], [4.77, 4.45, 43.61], [-1.2, 3.1, 43.11], [1.67, 3.85, 42.61], [-1.44, 5.64, 41.5], [1.91, 1.3, 41.0], [-0.41, 2.66, 40.5], [2.42, 3.39, 38.91], [5.56, 3.97, 38.91], [-0.15, 4.89, 38.91], [-0.41, 2.66, 37.32], [3.99, 4.89, 36.82], [-1.44, 5.64, 36.32], [1.67, 3.84, 35.24], [-1.18, 3.09, 34.77], [4.79, 4.45, 34.22], [-0.65, 5.18, 32.68], [0.42, 2.18, 32.64], [-3.29, 6.69, 32.61], [4.96, 4.35, 31.22], [-1.08, 3.03, 30.64], [1.75, 3.95, 29.76], [4.64, 2.12, 53.96], [4.08, 4.85, 53.56], [1.89, 6.11, 52.86], [-3.76, 6.98, 51.5], [3.48, 0.4, 51.44], [6.08, 1.3, 51.52], [1.66, 6.25, 49.88], [1.92, 1.3, 49.36], [4.78, 2.05, 48.9], [7.89, 0.25, 47.8], [0.88, 6.69, 47.3], [2.7, 0.86, 46.79], [5.54, 1.6, 45.2], [2.44, 5.77, 45.2], [-3.26, 6.69, 45.2], [2.7, 0.86, 43.61], [0.88, 6.69, 43.11], [7.89, 0.25, 42.61], [4.78, 2.05, 41.5], [3.99, 4.89, 41.0], [1.66, 6.25, 40.5], [-3.8, 6.99, 38.91], [3.48, 0.38, 38.91], [6.07, 1.3, 38.91], [1.66, 6.25, 37.32], [1.91, 1.3, 36.82], [4.78, 2.05, 36.32], [7.9, 0.25, 35.24], [0.87, 6.69, 34.78], [2.69, 0.86, 34.2], [5.58, 1.59, 32.68], [2.46, 5.8, 32.7], [2.96, 3.13, 32.61], [2.77, 0.82, 31.12], [0.88, 6.69, 30.72], [7.84, 0.11, 29.76]], "relaxed_positions_A": [[-0.06, 2.4, 6.52], [6.32, 1.29, 7.81], [4.14, 4.8, 7.45], [1.91, 1.29, 7.82], [-0.01, 4.65, 7.82], [2.19, 5.94, 8.47], [4.1, 2.54, 8.47], [-2.22, 5.96, 8.49], [-0.03, 2.43, 9.22], [2.07, 5.99, 11.09], [4.15, 2.39, 11.08], [-2.07, 5.99, 11.09], [0.0, 2.39, 11.59], [6.22, 1.2, 12.01], [4.15, 4.79, 12.01], [2.07, 1.2, 12.01], [0.0, 4.79, 12.01], [6.22, 1.2, 14.55], [4.15, 4.79, 14.55], [2.07, 1.2, 14.55], [0.0, 4.79, 14.55], [2.07, 5.99, 15.39], [4.15, 2.4, 15.39], [-2.07, 5.99, 15.39], [0.0, 2.4, 15.39], [2.07, 5.99, 17.93], [4.15, 2.4, 17.93], [-2.07, 5.99, 17.93], [0.0, 2.4, 17.93], [6.22, 1.2, 18.77], [4.15, 4.79, 18.77], [2.07, 1.2, 18.77], [0.0, 4.79, 18.77], [6.22, 1.2, 21.31], [4.15, 4.79, 21.31], [2.07, 1.2, 21.31], [0.0, 4.79, 21.31], [2.07, 5.99, 22.15], [4.15, 2.4, 22.15], [-2.07, 5.99, 22.15], [0.0, 2.4, 22.15], [2.21, 5.91, 24.62], [4.04, 2.48, 24.74], [-2.2, 6.04, 24.74], [0.05, 2.36, 24.69], [6.13, 1.17, 25.13], [4.15, 4.79, 25.91], [2.12, 1.17, 25.8], [-0.03, 4.88, 25.13], [6.26, 0.83, 27.62], [4.31, 4.69, 28.51], [1.93, 1.28, 28.44], [0.34, 4.94, 27.62], [4.8, 2.0, 29.32], [-1.4, 5.64, 29.32], [-0.44, 2.65, 27.79], [-1.55, 5.7, 54.02], [2.04, 1.23, 53.62], [-0.15, 2.5, 52.92], [2.49, 3.37, 51.56], [5.59, 3.98, 51.5], [-0.11, 4.87, 51.58], [-0.38, 2.63, 49.94], [4.03, 4.88, 49.42], [-1.41, 5.62, 48.96], [1.7, 3.82, 47.86], [-1.16, 3.08, 47.36], [4.81, 4.44, 46.85], [-0.65, 5.17, 45.26], [0.4, 2.15, 45.26], [2.99, 3.08, 45.26], [4.81, 4.43, 43.67], [-1.16, 3.08, 43.17], [1.7, 3.83, 42.67], [-1.41, 5.62, 41.56], [1.95, 1.28, 41.06], [-0.38, 2.64, 40.56], [2.46, 3.37, 38.97], [5.59, 3.95, 38.97], [-0.12, 4.87, 38.97], [-0.38, 2.64, 37.38], [4.02, 4.87, 36.88], [-1.41, 5.62, 36.38], [1.7, 3.82, 35.27], [-1.16, 3.08, 34.81], [4.81, 4.43, 34.29], [-0.66, 5.18, 32.72], [0.4, 2.18, 32.69], [-3.29, 6.68, 32.64], [4.95, 4.35, 31.23], [-1.08, 3.03, 30.67], [1.76, 3.95, 29.8], [4.68, 2.1, 54.02], [4.11, 4.83, 53.62], [1.92, 6.09, 52.92], [-3.73, 6.96, 51.56], [3.52, 0.38, 51.5], [6.11, 1.28, 51.58], [1.7, 6.23, 49.94], [1.95, 1.28, 49.42], [4.81, 2.03, 48.96], [7.93, 0.23, 47.86], [0.91, 6.67, 47.36], [2.73, 0.84, 46.85], [5.57, 1.58, 45.26], [2.48, 5.75, 45.26], [-3.23, 6.67, 45.26], [2.73, 0.84, 43.67], [0.91, 6.67, 43.17], [7.93, 0.23, 42.67], [4.81, 2.03, 41.56], [4.02, 4.87, 41.06], [1.69, 6.23, 40.56], [-3.77, 6.97, 38.97], [3.52, 0.36, 38.97], [6.11, 1.28, 38.97], [1.7, 6.23, 37.38], [1.95, 1.28, 36.88], [4.81, 2.03, 36.38], [7.93, 0.23, 35.27], [0.9, 6.68, 34.82], [2.71, 0.85, 34.27], [5.57, 1.6, 32.72], [2.44, 5.79, 32.74], [2.96, 3.13, 32.64], [2.75, 0.83, 31.17], [0.88, 6.69, 30.75], [7.84, 0.1, 29.8]], "largest_force_eV_per_A": 0.019}, "notes_on_the_results": {"warnings": ["The slab of CdS carries a field, by which its levels are put 0.26 eV lower at the interface than in its middle. The values are less sure for that.", "CdS's bare levels, and so the dipole, are those of its partly filled plane, and may be far from a real surface's. So may the line-up, where the crystals hardly bond.", "In r²SCAN's narrower gaps the two crystals' bands overlap, so charge that passes between them may make the offsets too small.", "The joined cell has rearranged, moving an atom of Cd in CdS by 1.2 Å, and another search could end elsewhere.", "In the joined cell, through much of the slab of CdS, some distances between neighbours have changed by about 0.4 Å beyond any strain, so it may no longer have the structure that is named.", "The comparison with measurements ranked the pairs of endings by their works of separation less the learned potential's costs of cutting their faces, and wasn't repeated with this ranking.", "The comparison with measurements had no search of the whole zone, and took every spin–orbit shift from r²SCAN, so it doesn't test how the edges of CaAgAs are found here."], "why_null": "Values of other_endings that aren't known to be sound are left out."}, "run_times": ["structure search with the learned potential PET-MAD and D3 (128 atoms): 600 s on 16 vCPUs (AMD EPYC).", "r²SCAN+rVV10 potentials and edges of a bulk crystal in our DFT code, 2 runs (4 to 9 atoms): 5 to 6 s each on 16 vCPUs (AMD EPYC, Intel Xeon).", "HSE06 band edges of a bulk crystal in our DFT code, 2 runs (4 to 9 atoms): 12 to 23 s each on 16 vCPUs (AMD EPYC, Intel Xeon).", "r²SCAN+rVV10 relaxation of a slab in our DFT code, 8 runs (56 to 128 atoms): 39 to 744 s each on 16 vCPUs (AMD EPYC, Intel Xeon).", "r²SCAN+rVV10 single point of a slab in our DFT code, 8 runs (56 to 128 atoms): 47 to 658 s each on 16 vCPUs (AMD EPYC, Intel Xeon).", "r²SCAN+rVV10 single points of two or three slabs that differ in their far faces, for the ranking, in our DFT code, 3 runs (36 to 72 atoms): 163 to 263 s each on 16 vCPUs (Intel Xeon).", "HSE06 band edges of CdS, at listed points and over the zone, in our DFT code (4 atoms): 12 s on 16 vCPUs (AMD EPYC).", "HSE06 band edges of CaAgAs, at listed points and over the zone, in our DFT code (9 atoms): 65 s on 16 vCPUs (Intel Xeon).", "HSE06 band edges of CaAgAs over the zone, without and with spin–orbit coupling, each started from r²SCAN, in our DFT code (9 atoms): 1,268 s on 16 vCPUs (Intel Xeon)."]}